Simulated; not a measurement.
{"formula": "Sr5Rh2Sb", "space_group": "I4/mcm", "property": "plasma frequency and Fermi velocity", "method": {"name": "r²SCAN", "program": "The DFT code and BoltzTraP2 26.3.1", "known_error": "In our tests on 28 metals, its plasma frequencies missed the measured ones by 13% in the median and were mostly too high, most of all in the magnets Fe and FeSn, at 1.7 and 2.6 times the measured."}, "notes": ["BoltzTraP2 interpolated the bands from 301 irreducible k-points. The sums over the Fermi surface are at 300 K, without spin–orbit coupling. The plasma frequency is Drude's, unscreened. All electrons are taken to have one mean free path λ, which isn't calculated. Correlations that make electrons heavier are left out.", "These are the figures of the magnetic order that is given, and can change much with that order."], "caution": "The crystal's structure or ground state is in some doubt; see the notes after the results.", "structure": {"cell": {"a": 8.182, "c": 15.162}, "sites": [["Sr", "4c", 0, 0, 0], ["Sr", "16l", 0.1713, 0.6713, 0.1333], ["Rh", "8h", 0.3852, 0.8852, 0], ["Sb", "4a", 0, 0, 0.25]], "relaxed_in": "r²SCAN", "starting_structure": "a guess, made by putting other elements into another crystal's structure, and relaxing or resizing it with learned potentials"}, "values": {"plasma_frequency_eV": 1.67, "rms_fermi_velocity_1e5_m_per_s": 2.72, "resistivity_times_mean_free_path_1e-16_ohm_m2": 55.2, "lowest_plasma_frequency_eV": 1.61, "highest_plasma_frequency_eV": 1.77, "resistivity_times_mean_free_path_along_best_axis_1e-16_ohm_m2": 50.8, "resistivity_times_mean_free_path_along_worst_axis_1e-16_ohm_m2": 57.6, "spin_polarisation_of_current_percent": -4}, "ground_state": {"method": "r²SCAN", "program": "dft", "energy_above_hull_meV_per_atom": 0, "magnetic_order": "ferromagnetic"}, "notes_on_the_results": {"notes": ["The plasma frequency is 1.61 eV in the ab plane and 1.77 along c, with a root mean square of 1.67.", "The resistivity times λ is 57.6 × 10⁻¹⁶ Ω m² in the ab plane and 50.8 along c, with a harmonic mean of 55.2.", "The mean plasma frequency is 1.16 eV for the majority spin and 1.20 eV for the minority spin, which add in squares. In these sums the two spins have 0.28 and 0.17 states per eV and atom, with root-mean-square velocities of 2.39 and 3.20 × 10⁵ m/s. With one relaxation time, the current's spin polarisation is 4%, in favour of the minority spin.", "The remaining notes are on the crystal's structure and ground state.", "DFT often gives a metal weak moments that the real one lacks, so this one's may not be real."]}, "run_times": {"this_property": ["r²SCAN single point with band energies, 7 runs (16 atoms, 200 k-points, spin-polarised): from 22 s (bands at 20 k-points) to 2.5 min (bands at 320 k-points) on 16 vCPUs (AMD EPYC), summing to 10 min.", "BoltzTraP2, band interpolation and Boltzmann transport, 4 runs (16 atoms): from 3 s (12 bands, 20 irreducible k-points) to 5 s (13 bands, 301 irreducible k-points) on 4 vCPUs (AMD EPYC), summing to 15 s.", "Together these used 2.7 vCPU-hours."]}}